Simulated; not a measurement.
{"property": "local vibrational modes of a defect", "host": "zinc-blende GaAs", "formula": "GaAs", "defect": "Si on a site of Ga", "symbol": "Si_Ga", "charge": "+1", "space_group_of_the_host": "F-43m", "series": ["Local modes of an atom on a site of Ga in zinc-blende GaAs", "Local modes of Si_Ga in zinc-blende GaAs, by charge", "Local modes of Si_Ga(+1) across hosts"], "method": "Every value is calculated by DFT, and not measured, in the plane-wave PAW program VASP 6.6.1, and is in the meta-GGA r²SCAN unless it's under another method's name. The cell has 64 sites, on the lattice of r²SCAN in our DFT code, with a shifted 2×2×2 k-mesh, a cutoff of 500 eV and the PAW files As_GW, Ga_d_GW and Si. Its charge has a uniform background, and its forces no correction for that. Each run began with a rough one in PBEsol, from neutral atoms, whose mismatch in charge can set off a BRMIX warning there. The form and spin that it starts from were the lowest at this charge in HSE06, in a search of many sites, shapes and spins in our DFT code, on an earlier build, in which this charge is stable for some Fermi levels. That leaves out states whose carrier spreads into the host's bands. Such a search misses a lower form in about 4% of cases. r²SCAN relaxed that start, and moved the light atom (Si#1) by ±0.02 Å along three axes. The other force constants began as the perfect supercell's in r²SCAN, with guessed springs for new bonds. Those that a local mode needs were then calculated, by further moves along it, until at least 95% of it lay along calculated moves. That analysis is by our own code. To compare methods, r²SCAN, the screened hybrid HSE06 and the GGAs PBEsol and RPBE were each set to relax the defect in a cell of 64 sites with one k-point, and to move it there along the highest of those modes, up to three (only the highest of a degenerate set), allowing for a small change in their shape. All keep that one lattice. Each method's own would change its values. There is no dispersion term, spin–orbit coupling, temperature or zero-point expansion of the lattice.", "lab_check": "For modes of heavier atoms, r²SCAN passed a check against 45 measured lines in semiconductors, with none in an oxide. It found no mode for one. Its harmonic values of the rest were 2.0% off on average and 9% at worst, and its changes between defects in one host were 8% off, with the right sign in 269 of the 270 that were over 3%. HSE06 was about 2% off, and PBEsol and RPBE 3 to 4% too low. Over both H and heavier atoms, 45 isotope shifts were 4.6% off. Most of the measured lines were read in abstracts, reviews and tables, and no mode in a gap of the host's bands was among them.", "known_error": "No larger cell was tried in this host. In silicon, a cell of this size with this k-mesh mostly gave wavenumbers up to 3% lower than one of 216 sites, and another structure for H beside Pt or Ag. Harder PAW files at 950 eV changed 115 defects' modes by 0.5% on average and 7% at most. Moving every atom changed three defects' by at most 0.2%. A mode near a band's edge can count as local in one cell and not in another, and one can be missed if it's weakly localised, above all in a gap, or if it lies mostly on a displaced neighbour. Under 1,000 cm⁻¹ HSE06's values, which come from its forces, are now and then rough. ", "definitions": "A local mode here lies outside the perfect crystal's phonon bands (over 1% above their top, or in a gap and 2.5% clear of them), and has at least 30% of its kinetic energy on the light atoms and their neighbours. The defect's other atoms may have modes of their own, which are given apart, and only where they were calculated and lie over 2% above the bands. The point group is that of the atoms within about 3 Å of the defect, to 0.05 Å. Modes that it makes degenerate are given as one, at their mean, since the cell's shape and its k-points can split them, and can lower the point group too. Wavenumbers are harmonic unless they're called anharmonic, and are for each element's commonest isotope. Whether a mode shows in infrared absorption or Raman scattering isn't calculated. A light atom's force constants and own wavenumbers are with every other atom held, along its three principal axes, and aren't lines of a spectrum. Its quartiles are those of the wavenumbers among which its kinetic energy along that axis is shared once all atoms move. Inside the host's bands these are rough, since they rest mostly on the perfect crystal's force constants, and are no sharp lines. A small v is a vacancy.", "structure_in_r²SCAN": {"shape": "One Si lies on a 4-fold site of Ga, with 4 As at 2.40 Å.", "point_group": "Td", "atoms_Å": {"Si#1": "0.000 0.000 0.000", "As#2": "1.383 -1.383 -1.383", "As#3": "-1.384 1.383 -1.382", "As#4": "1.382 1.383 1.384", "As#5": "-1.384 -1.382 1.384"}, "largest_force_left_eV/Å": 0.007}, "electrons_in_r²SCAN": {"net_spin_μB": 0, "least_gap_within_one_spin_at_the_k_point_eV": 1.64, "energies_of_other_net_spins_above_it_unrelaxed_with_64_sites_and_one_k_point_eV": {"2 μB": 1.57}}, "top_of_the_host's_phonon_bands_in_r²SCAN": "285 cm⁻¹, from the force constants of a perfect cell of 216 sites. Those lack the long-range field of the longest longitudinal optical waves, which may lie higher, or in a gap. Without that field a gap among the optical bands can also close, and a mode in it then isn't listed.", "local_modes": [{"r²SCAN_wavenumber_cm⁻¹": 374, "degeneracy": 3, "split_in_this_cell_into_cm⁻¹": [374, 374, 374], "lies": "31% above the host's phonon bands", "shares_of_its_kinetic_energy": {"Si#1": 0.81, "As#2": 0.04, "As#3": 0.04, "As#4": 0.04, "As#5": 0.04}, "isotopes_in_r²SCAN": [{"change": "³⁰Si in place of ²⁸Si at Si#1", "wavenumber_cm⁻¹": 364, "shift_cm⁻¹": -10.2}], "by_method_with_64_sites_and_one_k_point_cm⁻¹": {"r²SCAN": 377, "HSE06": 390, "PBEsol": 369, "RPBE": 386}, "methods'_range_as_%_of_their_mean": 5.6}], "light_atoms_in_r²SCAN": [{"atom": "Si#1", "neighbours_Å": {"As#2": 2.396, "As#3": 2.396, "As#4": 2.396, "As#5": 2.396}, "principal_axes": [{"axis": "-0.48 0.67 0.56", "force_constant_eV/Å²": 12.1, "own_wavenumber_cm⁻¹": 343, "quartiles_cm⁻¹": [370, 370, 370]}, {"axis": "0.79 0.06 0.61", "force_constant_eV/Å²": 12.1, "own_wavenumber_cm⁻¹": 343, "quartiles_cm⁻¹": [370, 370, 370]}, {"axis": "-0.37 -0.74 0.56", "force_constant_eV/Å²": 12.1, "own_wavenumber_cm⁻¹": 343, "quartiles_cm⁻¹": [370, 370, 370]}]}], "bonds_by_method_with_64_sites_and_one_k_point_Å": {"mean from Si#1 to As#2, As#3, As#4 and As#5": {"r²SCAN": 2.396, "HSE06": 2.391, "PBEsol": 2.402, "RPBE": 2.393}}, "host_crystal": {"primitive_cell_Å": ["2.8340 -2.8341 0.0000", "-2.8340 0.0000 -2.8340", "2.8340 2.8341 0.0000"], "supercell_matrices": {"64 sites": [[2, 4, 2], [2, 0, 2], [2, 0, -2]]}}, "run_times": ["r²SCAN relaxation, force constants and local modes, in VASP, in the small cell, on a 2×2×2 k-mesh (64 atoms): 1,879 s on 32 vCPUs (AMD EPYC).", "r²SCAN relaxation and displacements, in VASP, in the small cell (64 atoms): 485 s on 16 vCPUs (AMD EPYC).", "HSE06 relaxation and displacements, in VASP, in the small cell (64 atoms): 735 s on 32 vCPUs (AMD EPYC).", "PBEsol relaxation and displacements, in VASP, in the small cell (64 atoms): 171 s on 16 vCPUs (AMD EPYC).", "RPBE relaxation and displacements, in VASP, in the small cell (64 atoms): 251 s on 16 vCPUs (Intel Xeon).", "r²SCAN single point at another spin, in VASP, in the small cell (64 atoms): 82 s on 32 vCPUs (Intel Xeon)."]}